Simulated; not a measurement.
{"material": "I4/mmm TaNi₂(001) on P-3m1 CaMg₂N₂(0001)", "family": "metals on semiconductors and insulators", "design": {"substrate": "CaMg2N2", "film": "TaNi2", "fit": 1}, "method": "One abrupt interface between two stoichiometric slabs in vacuum, at 0 K, with the film strained to the substrate. Indices are on the axes of each space group's standard setting. Each crystal was relaxed beforehand in r²SCAN+rVV10 in VASP. The learned potential PET-MAD ranked its faces and endings, and with D3 chose the arrangement, and but for magnetic metals and some other magnets set the film's thinning and inner displacements and each slab's far face, which DFT holds as they are. r²SCAN+rVV10 in our DFT code (PAW, 480 eV, dipole correction) relaxed up to 6 Å on each side of the interface, and the same atoms of each slab alone, for up to three pairs of endings. The values are those of the pair with the highest work of separation less the cost of its two cuts, which is the potential's less what the bare slabs gain in DFT. Band edges are those of the unstrained bulk crystals in HSE06, plus any spin–orbit shift from r²SCAN in VASP, lined up by the atoms' potentials in each slab's middle, and followed to the interface along any field there.", "check_against_measurements": {"summary": "The barriers were compared with published measurements on 249 pairs, whatever face was measured and with a pair's two barriers related by its measured gap, and were 0.45 eV off for electrons and 0.53 for holes (root mean square), with the largest misses on wide gaps. Their differences between two substrates under one metal beat predicting none, though for electrons only narrowly without the gaps of over 5 eV, but those between two metals on one substrate didn't: they were 0.44 eV off against 0.38, though 70% of those measured at 0.2 eV or more had the right sign. The works were compared with those of 62 pairs, mostly from liquid drops on ceramics or glass and then raised by 28% (the median by which the solid metals' calculated surface energies exceed their liquids' measured surface tensions), and were 0.76 J/m² too high on average, most of all on nitrides, SiC and diamond, and their differences were worse than predicting none (1.04 against 0.54 J/m²). The dipole is unchecked. Where two metals' barriers were calculated to differ by 0.65 eV or more, the measured difference was typically a third of that, so a ranking of metals is the calculation's, and may not hold in real contacts. The 25 electron barriers that were calculated at 0.6 eV or less, with 1.5 eV or more for holes, were 0.5 eV too low on average. About a fifth of the library was added after this comparison: most of its magnets, ordered alloys and semimetals, every crystal of over 24 atoms, and those with Pr, Nd or a noble gas. Eleven electron barriers with those metals, seven of them Cr's, were then 0.77 eV off, or 0.43 without Cr on BN, which was 2.2 eV too low. Three more were stopped unfinished.", "properties": {"electron barrier": {"bar": "missed, with an error in a change of substrate of 0.63 eV, against a bar of 0.40 and 1.31 for predicting no change", "least_change_taken_as_resolved": "0.65 eV"}, "hole barrier": {"bar": "missed, with an error in a change of substrate of 0.80 eV, against a bar of 0.40 and 1.71 for predicting no change", "least_change_taken_as_resolved": "0.8 eV"}}, "failed": {"a barrier's change between two metals on one substrate": "an error of 0.44 eV, against a bar of 0.40 and 0.38 for predicting no change", "work of separation": "an error in a change of 1.04 J/m², against a bar of 0.45 and 0.54 for predicting no change"}}, "known_limit": "Against measurements of liquid metals on crystals with a gap, this method's works of separation did worse than predicting no change. They are those of ideal, clean faces, and can be many times the measured ones, above all on diamond, SiC and nitrides.", "warnings": ["Nothing tests how far the two crystals would react in time, or whether this interface could be grown. Other faces, endings or oxygen contents can give very different values."], "substrate": {"formula": "CaMg2N2", "space_group": "P-3m1", "lattice_lengths_A": [3.523, 3.523, 6.041], "face": "(0001)", "cells_in_the_ending": 1, "outer_planes_before_relaxing": "Mg, N at 0.6 Å, Ca at 2.2 Å", "on_the_relaxed_bare_face": "each element's outermost atom lies at a depth of 0.0 Å for Mg, 0.6 Å for N and 2.2 Å for Ca", "hse06_gap_eV": 3.31, "r2scan_rvv10_gap_without_spin_orbit_coupling_eV": 2.78, "spin_orbit_coupling_included": false, "bare_ionisation_energy_eV": 3.78, "bare_electron_affinity_eV": 0.47}, "film": {"formula": "TaNi2", "space_group": "I4/mmm", "lattice_lengths_A": [3.135, 3.135, 7.807], "face": "(001)", "cells_in_the_ending": 1, "outer_planes_before_relaxing": "Ni, Ta at 1.3 Å, Ni at 2.6 Å", "on_the_relaxed_bare_face": "each element's outermost atom lies at a depth of 0.0 Å for Ni and 1.3 Å for Ta", "note": "The lattice lengths are the unstrained crystal's, and the bare levels the strained film's.", "bare_work_function_eV": 5.21}, "fit": "8 cells of TaNi₂(001) on 7 of CaMg₂N₂(0001), with [100] along [1-100], in 75.2 Å² and 177 atoms; the film is strained by −1.7% and −2.7% in the plane and +1.7% along its normal", "values": {"electron_barrier_eV": 1.76, "hole_barrier_eV": 1.55, "work_of_separation_J_per_m2": 1.91, "shortest_distance_across_A": 2.03, "interface_dipole_eV": 2.98}, "standard_errors": {}, "definitions": {"electron_barrier_eV": "The substrate's conduction edge less the Fermi level.", "hole_barrier_eV": "The Fermi level less the substrate's valence edge.", "work_of_separation_J_per_m2": "The energy to part the interface into two relaxed slabs, with the film still strained.", "shortest_distance_across_A": "The shortest distance between an atom of the substrate and one of the film.", "interface_dipole_eV": "How far joining raises the film's levels against the substrate's, from where a common vacuum level puts them."}, "search": ["the learned potential PET-MAD, with D3's dispersion, relaxed 32 placings, and has a work of separation of 2.35 J/m² for this one", "CaMg₂N₂ ends, before relaxing and in one cell of its face, in Mg, N at 0.6 Å, Ca at 2.2 Å", "TaNi₂ ends, before relaxing and in one cell of its face, in Ni, Ta at 1.3 Å, Ni at 2.6 Å"], "other_endings": [], "bonding": "shortest distance across 2.03 Å (Ni–N, the film's atom first); contacts within 1.17 times their covalent radii and 0.7 Å of both atoms' shortest: Ni–N 6.6 per nm² at 2.03–2.13 Å, Ni–Mg 26.6 per nm² at 2.46–2.89 Å, Ta–Mg 5.3 per nm² at 3.13–3.18 Å", "structure": {"cell_A": [[0.0, 6.102, 0.0], [-12.331, -3.051, 0.0], [0.0, 0.0, 43.2]], "symbols": "Mg N Ca N Mg Mg N Ca N Mg Mg N Ca N Mg Mg N Ca N Mg Mg N Ca N Mg Mg N Ca N Mg Mg N Ca N Mg Mg N Ca N Mg Mg N Ca N Mg Mg N Ca N Mg Mg N Ca N Mg Mg N Ca N Mg Mg N Ca N Mg Mg N Ca N Mg Mg N Ca N Mg Mg N Ca N Mg Mg N Ca N Mg Mg N Ca N Mg Mg N Ca N Mg Mg N Ca N Mg Mg N Ca N Mg Ni Ta Ni Ni Ta Ni Ni Ta Ni Ni Ta Ni Ni Ta Ni Ni Ta Ni Ni Ta Ni Ni Ta Ni Ni Ta Ni Ni Ta Ni Ni Ta Ni Ni Ta Ni Ni Ta Ni Ni Ta Ni Ni Ta Ni Ni Ta Ni Ni Ta Ni Ni Ta Ni Ni Ta Ni Ni Ta Ni Ni Ta Ni Ni Ta Ni Ni Ta Ni Ni Ta Ni", "substrate_atoms": 105, "positions_from_the_learned_potential_A": [[-8.81, 1.02, 7.21], [-10.57, 2.04, 7.81], [-10.56, 0.0, 9.41], [-8.81, 1.02, 11.03], [-10.57, 2.03, 11.58], [-8.81, 1.02, 13.27], [-10.57, 2.03, 13.83], [-10.57, -0.0, 15.44], [-8.81, 1.02, 17.06], [-10.57, 2.03, 17.62], [-8.8, 1.0, 19.3], [-10.56, 2.03, 19.84], [-10.57, 0.02, 21.5], [-8.95, 0.97, 23.21], [-10.66, 2.23, 23.72], [-5.28, 1.02, 7.21], [-7.05, 2.04, 7.81], [-7.04, 0.0, 9.41], [-5.28, 1.02, 11.03], [-7.05, 2.03, 11.58], [-5.28, 1.02, 13.27], [-7.05, 2.03, 13.83], [-7.05, -0.0, 15.44], [-5.28, 1.02, 17.06], [-7.05, 2.03, 17.62], [-5.3, 1.01, 19.31], [-7.04, 2.03, 19.92], [-7.01, -0.04, 21.54], [-5.4, 1.0, 23.22], [-7.26, 2.03, 23.74], [-7.05, 4.07, 7.21], [-8.81, -1.02, 7.81], [-8.8, 3.06, 9.41], [-7.05, 4.07, 11.03], [-8.81, -1.02, 11.58], [-7.05, 4.07, 13.27], [-8.81, -1.02, 13.83], [-8.81, 3.05, 15.44], [-7.05, 4.07, 17.06], [-8.81, -1.02, 17.62], [-7.04, 4.07, 19.31], [-8.78, -1.02, 19.88], [-8.88, 3.05, 21.4], [-6.92, 4.05, 23.22], [-8.84, -1.1, 23.67], [-1.76, 1.02, 7.21], [-3.52, 2.04, 7.81], [-3.52, 0.0, 9.41], [-1.76, 1.02, 11.03], [-3.52, 2.03, 11.58], [-1.76, 1.02, 13.27], [-3.52, 2.03, 13.83], [-3.52, -0.0, 15.44], [-1.76, 1.02, 17.06], [-3.52, 2.03, 17.62], [-1.76, 1.04, 19.3], [-3.55, 2.03, 19.88], [-3.44, -0.01, 21.4], [-1.77, 1.03, 22.73], [-3.49, 1.95, 23.67], [-3.52, 4.07, 7.21], [-5.28, -1.02, 7.81], [-5.28, 3.06, 9.41], [-3.52, 4.07, 11.03], [-5.28, -1.02, 11.58], [-3.52, 4.07, 13.27], [-5.28, -1.02, 13.83], [-5.28, 3.05, 15.44], [-3.52, 4.07, 17.06], [-5.28, -1.02, 17.62], [-3.53, 4.05, 19.3], [-5.29, -1.03, 19.92], [-5.32, 3.01, 21.53], [-3.38, 4.02, 23.21], [-5.07, -1.02, 23.74], [-10.57, -2.03, 7.21], [-12.33, -1.02, 7.81], [-12.32, -3.05, 9.41], [-10.57, -2.03, 11.03], [-12.33, -1.02, 11.58], [-10.57, -2.03, 13.27], [-0.0, 2.03, 13.83], [0.0, 0.0, 15.44], [-10.57, -2.03, 17.06], [-0.0, 2.03, 17.62], [-10.56, -2.01, 19.3], [-12.33, -1.0, 19.82], [-12.33, -3.0, 21.37], [-10.56, -2.02, 22.72], [-12.33, -1.12, 23.61], [-12.33, 1.02, 7.21], [-1.76, 5.09, 7.81], [-1.75, 3.06, 9.41], [-12.33, 1.02, 11.03], [-1.76, 5.09, 11.58], [-0.0, 4.07, 13.27], [-1.76, 5.09, 13.83], [-1.76, 3.05, 15.44], [-0.0, 4.07, 17.06], [-1.76, 5.09, 17.62], [-0.0, 4.06, 19.28], [-1.77, 5.08, 19.84], [-1.76, 3.07, 21.5], [-12.33, 0.99, 23.25], [-1.67, 5.28, 23.72], [-9.25, 0.67, 35.99], [-7.71, -0.86, 34.71], [-9.25, 0.67, 33.32], [-7.71, -0.85, 32.04], [-9.24, 0.68, 30.72], [-10.79, 2.19, 29.39], [-9.28, 0.6, 28.06], [-7.72, -0.79, 26.71], [-9.15, 0.86, 25.3], [-9.25, 3.72, 35.99], [-7.71, 2.19, 34.71], [-9.25, 3.73, 33.32], [-7.71, 2.2, 32.04], [-9.24, 3.73, 30.72], [-10.78, -0.84, 29.4], [-9.21, 3.79, 28.14], [-7.67, 2.18, 26.81], [-9.22, 3.55, 25.62], [-0.01, 3.72, 35.99], [-10.8, -0.86, 34.71], [-0.0, 3.73, 33.32], [-10.79, -0.85, 32.04], [-12.33, 0.68, 30.72], [-1.53, 5.24, 29.39], [-12.32, 0.57, 28.04], [-10.78, -0.88, 26.64], [-12.33, 0.84, 25.29], [-0.01, 0.67, 35.99], [-10.8, 2.19, 34.71], [-0.0, 0.67, 33.32], [-10.79, 2.2, 32.04], [-12.33, -2.38, 30.72], [-1.54, 2.22, 29.39], [-12.33, -2.31, 28.14], [-10.78, 2.16, 26.86], [-12.33, -2.57, 25.64], [-3.09, 3.72, 35.99], [-1.55, 2.19, 34.71], [-3.08, 3.73, 33.32], [-1.54, 2.2, 32.04], [-3.08, 3.73, 30.72], [-4.61, -0.9, 29.38], [-3.06, 3.66, 28.06], [-1.54, 2.17, 26.64], [-3.18, 3.91, 25.3], [-3.09, 0.67, 35.99], [-1.55, 5.25, 34.71], [-3.08, 0.67, 33.32], [-1.54, 5.25, 32.04], [-3.08, 0.68, 30.72], [-4.66, 2.26, 29.38], [-3.11, 0.73, 28.15], [-1.54, 5.21, 26.86], [-3.11, 0.49, 25.62], [-6.17, 3.72, 35.99], [-4.63, 2.19, 34.71], [-6.17, 3.73, 33.32], [-4.62, 2.2, 32.04], [-6.16, 3.73, 30.72], [-7.66, -0.78, 29.37], [-6.24, 3.74, 28.07], [-4.61, 2.26, 26.71], [-6.52, 3.84, 25.28], [-6.17, 0.67, 35.99], [-4.63, -0.86, 34.71], [-6.17, 0.67, 33.32], [-4.62, -0.85, 32.04], [-6.16, 0.68, 30.72], [-7.73, 2.15, 29.38], [-6.08, 0.7, 28.06], [-4.65, -0.87, 26.81], [-5.82, 0.78, 25.29]], "relaxed_positions_A": [[-8.81, 1.02, 7.21], [-10.57, 2.04, 7.81], [-10.56, 0.0, 9.41], [-8.81, 1.02, 11.03], [-10.57, 2.03, 11.58], [-8.81, 1.02, 13.27], [-10.57, 2.03, 13.83], [-10.57, 0.0, 15.44], [-8.81, 1.02, 17.06], [-10.57, 2.03, 17.62], [-8.8, 0.99, 19.32], [-10.56, 2.03, 19.84], [-10.58, 0.03, 21.54], [-8.95, 0.96, 23.24], [-10.66, 2.26, 23.76], [-5.28, 1.02, 7.21], [-7.05, 2.04, 7.81], [-7.04, 0.0, 9.41], [-5.28, 1.02, 11.03], [-7.05, 2.03, 11.58], [-5.28, 1.02, 13.27], [-7.05, 2.03, 13.83], [-7.05, 0.0, 15.44], [-5.28, 1.02, 17.06], [-7.05, 2.03, 17.62], [-5.3, 1.01, 19.33], [-7.05, 2.03, 19.92], [-7.02, -0.04, 21.57], [-5.41, 1.01, 23.23], [-7.25, 2.04, 23.75], [-7.05, 4.07, 7.21], [-8.81, -1.02, 7.81], [-8.8, 3.06, 9.41], [-7.05, 4.07, 11.03], [-8.81, -1.02, 11.58], [-7.05, 4.07, 13.27], [-8.81, -1.02, 13.83], [-8.81, 3.05, 15.44], [-7.05, 4.07, 17.06], [-8.81, -1.02, 17.62], [-7.03, 4.07, 19.33], [-8.78, -1.02, 19.88], [-8.89, 3.04, 21.4], [-6.92, 4.06, 23.23], [-8.87, -1.13, 23.69], [-1.76, 1.02, 7.21], [-3.52, 2.04, 7.81], [-3.52, 0.0, 9.41], [-1.76, 1.02, 11.03], [-3.52, 2.03, 11.58], [-1.76, 1.02, 13.27], [-3.52, 2.03, 13.83], [-3.52, 0.0, 15.44], [-1.76, 1.02, 17.06], [-3.52, 2.03, 17.62], [-1.77, 1.05, 19.32], [-3.56, 2.03, 19.88], [-3.44, -0.01, 21.4], [-1.76, 1.02, 22.69], [-3.46, 1.92, 23.69], [-3.52, 4.07, 7.21], [-5.28, -1.02, 7.81], [-5.28, 3.06, 9.41], [-3.52, 4.07, 11.03], [-5.28, -1.02, 11.58], [-3.52, 4.07, 13.27], [-5.28, -1.02, 13.83], [-5.28, 3.05, 15.44], [-3.52, 4.07, 17.06], [-5.28, -1.02, 17.62], [-3.53, 4.04, 19.32], [-5.28, -1.02, 19.92], [-5.31, 3.01, 21.57], [-3.38, 4.01, 23.25], [-5.07, -1.01, 23.75], [-10.57, -2.03, 7.21], [-12.33, -1.02, 7.81], [-12.32, -3.05, 9.41], [-10.57, -2.03, 11.03], [-12.33, -1.02, 11.58], [-10.57, -2.03, 13.27], [0.0, 2.03, 13.83], [0.0, 0.0, 15.44], [-10.57, -2.03, 17.06], [0.0, 2.03, 17.62], [-10.57, -2.0, 19.32], [-12.33, -1.0, 19.82], [-12.33, -3.0, 21.37], [-10.57, -2.03, 22.69], [-12.33, -1.14, 23.64], [-12.33, 1.02, 7.21], [-1.76, 5.09, 7.81], [-1.75, 3.06, 9.41], [-12.33, 1.02, 11.03], [-1.76, 5.09, 11.58], [0.0, 4.07, 13.27], [-1.76, 5.09, 13.83], [-1.76, 3.05, 15.44], [0.0, 4.07, 17.06], [-1.76, 5.09, 17.62], [0.0, 4.06, 19.29], [-1.77, 5.08, 19.84], [-1.75, 3.08, 21.54], [-12.33, 0.98, 23.31], [-1.67, 5.31, 23.76], [-9.26, 0.68, 36.06], [-7.72, -0.85, 34.78], [-9.25, 0.69, 33.39], [-7.71, -0.84, 32.12], [-9.25, 0.69, 30.79], [-10.8, 2.19, 29.46], [-9.23, 0.66, 28.13], [-7.73, -0.8, 26.76], [-9.12, 0.85, 25.32], [-9.26, 3.73, 36.06], [-7.72, 2.21, 34.78], [-9.25, 3.74, 33.39], [-7.71, 2.21, 32.12], [-9.25, 3.74, 30.79], [-10.77, -0.82, 29.44], [-9.23, 3.77, 28.2], [-7.66, 2.19, 26.85], [-9.27, 3.6, 25.7], [-0.01, 3.73, 36.06], [-10.8, -0.85, 34.78], [-0.0, 3.74, 33.39], [-10.79, -0.84, 32.12], [-12.33, 0.69, 30.79], [-1.53, 5.24, 29.46], [-12.33, 0.6, 28.13], [-10.79, -0.86, 26.75], [-12.33, 0.83, 25.33], [-0.01, 0.68, 36.06], [-10.8, 2.21, 34.78], [-0.0, 0.69, 33.39], [-10.79, 2.21, 32.12], [-12.33, -2.37, 30.79], [-1.55, 2.23, 29.44], [-12.33, -2.32, 28.21], [-10.78, 2.17, 26.93], [-12.33, -2.53, 25.71], [-3.09, 3.73, 36.06], [-1.55, 2.21, 34.78], [-3.09, 3.74, 33.39], [-1.54, 2.21, 32.12], [-3.08, 3.74, 30.79], [-4.62, -0.87, 29.44], [-3.09, 3.71, 28.13], [-1.54, 2.19, 26.75], [-3.2, 3.9, 25.32], [-3.09, 0.68, 36.06], [-1.55, 5.26, 34.78], [-3.09, 0.69, 33.39], [-1.54, 5.26, 32.12], [-3.08, 0.69, 30.79], [-4.66, 2.25, 29.43], [-3.1, 0.72, 28.2], [-1.55, 5.22, 26.93], [-3.06, 0.55, 25.7], [-6.17, 3.73, 36.06], [-4.63, 2.21, 34.78], [-6.17, 3.74, 33.39], [-4.63, 2.21, 32.12], [-6.16, 3.74, 30.79], [-7.68, -0.81, 29.43], [-6.22, 3.76, 28.12], [-4.6, 2.25, 26.76], [-6.53, 3.86, 25.3], [-6.17, 0.68, 36.06], [-4.63, -0.85, 34.78], [-6.17, 0.69, 33.39], [-4.63, -0.84, 32.12], [-6.16, 0.69, 30.79], [-7.7, 2.19, 29.44], [-6.11, 0.7, 28.12], [-4.66, -0.86, 26.85], [-5.81, 0.8, 25.31]], "largest_force_eV_per_A": 0.051}, "run_times": ["structure search with the learned potential PET-MAD and D3 (177 atoms): 210 s on 16 vCPUs (AMD EPYC).", "r²SCAN+rVV10 potentials and edges of a bulk crystal in our DFT code (5 atoms): 5 s on 16 vCPUs (AMD EPYC).", "HSE06 band edges of a bulk crystal in our DFT code (5 atoms): 5 s on 16 vCPUs (AMD EPYC).", "r²SCAN+rVV10 relaxation of a slab in our DFT code, 3 runs (72 to 177 atoms): 66 to 934 s each on 16 vCPUs (AMD EPYC, Intel Xeon).", "r²SCAN+rVV10 single point of a slab in our DFT code (177 atoms): 652 s on 60 vCPUs (Intel Xeon).", "r²SCAN+rVV10 single point of a slab in our DFT code, 2 runs (72 to 105 atoms): 70 to 231 s each on 16 vCPUs (Intel Xeon)."]}